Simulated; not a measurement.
{"formula": "Ti2S3", "space_group": "Cc", "property": "magnetic ground state among collinear orders", "method": {"name": "r²SCAN", "program": "dft", "known_error": "On metals with no moment on V to Ni or in an f shell in our tests, it told rightly whether a magnet has a net moment or is an antiferromagnet in 4 of 7, gave moments to 7 of 18 that have no magnetic order, and made weak magnets' moments several times too large. Its competing phases and elements may have used one too. Put on one zero, their energies agreed within 0.13 meV per atom in nine of ten, but about one magnetic run in fifty ended in another state."}, "notes": ["The moments are spins alone, and a site's is that within a sphere whose radius is about 0.4 of its atom's shortest bond.", "A label such as Ti1 counts that element's sites, in the structure's order."], "caution": "Some of these results are doubtful; see the notes after them.", "structure": {"cell": {"a": 10.3, "b": 5.943, "c": 11.954, "beta": 106.57}, "sites": [["Ti", "4a", 0, 0.0774, 0], ["Ti", "4a", 0.078, 0.4162, 0.2339], ["Ti", "4a", 0.1705, 0.4135, 0.5032], ["Ti", "4a", 0.3281, 0.0878, 0.9998], ["S", "4a", 0.0397, 0.2444, 0.6262], ["S", "4a", 0.1233, 0.0873, 0.373], ["S", "4a", 0.2108, 0.2455, 0.1268], ["S", "4a", 0.2883, 0.4178, 0.873], ["S", "4a", 0.3728, 0.251, 0.6262], ["S", "4a", 0.4608, 0.081, 0.3779]], "relaxed_in": "r²SCAN", "starting_structure": "a guess, made by putting other elements into another crystal's structure, and relaxing or resizing it with learned potentials"}, "values": {"magnetic_order": "antiferromagnetic", "kind_of_order_is_decided_in_this_method": false, "net_moment_μB_per_formula_unit": 0.0, "site_moments_μB": {"Ti1": [0.26, -0.26], "Ti2": [0.3, -0.3], "Ti3": [0.14, -0.14], "Ti4": [0.25, -0.25]}, "list_of_orders": [{"order": "the ground state's order (spins opposed in all of the Ti2–Ti4 pairs at 4.56 Å, all of the Ti1–Ti2 pairs at 4.56 Å and all of the Ti2–Ti4 pairs at 4.59 Å)", "energy_meV_per_magnetic_atom": -2.6}, {"order": "parallel spins", "energy_meV_per_magnetic_atom": 0}, {"order": "no moments", "energy_meV_per_magnetic_atom": 1.9}]}, "ground_state": {"method": "r²SCAN", "program": "dft", "energy_above_hull_meV_per_atom": 0}, "notes_on_the_results": {"notes": ["By their coarse meshes of k-points, the list's energies can be several meV off.", "The magnetic order is undecided, since the lowest states are too close to rank with confidence. One of them has a net moment of 0.5 μB per formula unit, and the values are for another. Spins are parallel out to 3.51 Å, and opposed in all of the Ti2–Ti4 pairs at 4.56 Å and in all of the Ti1–Ti2 pairs at 4.56 Å. The spins form (001) layers 2.7 to 3.0 Å apart, two up and two down. The pairs that S bridges at over 140° are Ti–S–Ti at 4.73 Å (174°) and 4.76 Å (174°), all parallel. DFT often gives a metal weak moments that the real one lacks, so this one's may not be real.", "This is the lowest state found from 29 collinear starts. The list's distances and energies, per magnetic atom, are from rougher runs with fewer k-points, on the structure relaxed from parallel spins. With the full k-points, and relaxed only where that promised a gain, this state lies 1.7 meV per magnetic atom below parallel spins. Relaxing this order promised next to no gain, so its structure is the one to which the parallel start relaxed. The atoms that count as magnetic here are 3/4 of the Ti."]}}